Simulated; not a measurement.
{"step": "SiClF2* → SiF2* + Cl*", "face": "Mo₅Si₃(110)", "method": "r²SCAN+rVV10 single points in two plane-wave PAW programs, our DFT code and VASP 6.6.1 (at 600 eV, mostly on its GW or hard potentials, with real-space projectors and from a rough start in RPBE), on a saddle and the minima on its two sides, as rev-vdW-DF2 made them from a learned potential's path. They share the slab of 54 atoms, the k-mesh and the smearing. Both values are without spin, so that they can be compared. rev-vdW-DF2 found no moment at the saddle, though r²SCAN may have a lower, magnetic state. The minima needn't be the lowest states of the reactants and products, and a star marks what is adsorbed. This tests the programs, and says nothing of the functional's own error.", "bonded": {"before": "F to 1 Mo; Si to 2 Mo", "top": "Si to 1 Mo; Cl to 1 Si", "after": "Si to 2 Mo; Cl to 1 Si"}, "top_above_the_minimum_before_it_eV": {"our DFT code": 0.371, "VASP": 0.391, "difference": "0.020 eV, 5.2% of their mean size"}, "top_above_the_minimum_after_it_eV": {"our DFT code": 0.328, "VASP": 0.341, "difference": "0.013 eV, 3.9% of their mean size"}, "run_times": ["r²SCAN+rVV10 single point on a slab in our DFT code, with a search for lower electronic states, 3 runs (58 atoms): 92 to 126 s each on 16 vCPUs (AMD EPYC, Intel Xeon)."]}